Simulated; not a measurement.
{"formula": "Ba2Y3Sn4", "space_group": "P2_1/c", "property": "magnetic ground state among collinear orders", "method": {"name": "r²SCAN", "program": "dft", "known_error": "On metals with no moment on V to Ni or in an f shell in our tests, it told rightly whether a magnet has a net moment or is an antiferromagnet in 4 of 7, gave moments to 7 of 18 that have no magnetic order, and made weak magnets' moments several times too large. Its competing phases and elements may have used any of our builds. Put on one zero, their energies agreed within 0.13 meV per atom in nine of ten, but about one magnetic run in fifty ended in another state."}, "notes": ["The moments are spins alone, and a site's is that within a sphere whose radius is about 0.4 of its atom's shortest bond.", "A label such as Y1 counts that element's sites, in the structure's order.", "The values with spin–orbit coupling rest on a further run, with no atom moved and the spins started along c. All the others leave it out."], "caution": "Some of these results are doubtful; see the notes after them.", "values": {"magnetic_order": "ferromagnetic", "kind_of_order_is_decided_in_this_method": false, "net_moment_μB_per_formula_unit": 0.89, "magnetisation_T": 0.035, "site_moments_μB": {"Y1": 0.17, "Y2": 0.09}, "spin_polarisation_at_fermi_level_percent": -15, "with_spin_orbit": {"sizes_of_spin_moments_μB": {"Y": 0.12}, "net_spin_moment_μB_per_formula_unit": 0.9}, "without_it_on_the_same_k_points": {"sizes_of_spin_moments_μB": {"Y": 0.12}, "net_spin_moment_μB_per_formula_unit": 0.9}, "list_of_orders": [{"order": "spins opposed in none of the Y1–Y1 pairs at 6.01 Å and all at 8.55 Å", "energy_meV_per_magnetic_atom": -0.2}, {"order": "parallel spins", "energy_meV_per_magnetic_atom": 0}, {"order": "spins opposed in 1/4 of the Y1–Y1 pairs at 6.01 Å and all at 8.55 Å", "energy_meV_per_magnetic_atom": 5.1}, {"order": "spins opposed in half of the Y1–Y1 pairs at 6.01 Å and all at 8.55 Å", "energy_meV_per_magnetic_atom": 6.6}]}, "structure": {"cell": {"a": 8.553, "b": 8.701, "c": 8.298, "beta": 107.55}, "sites": [["Ba", "4e", 0.3117, 0.1735, 0.4359], ["Y", "2a", 0, 0, 0], ["Y", "4e", 0.2496, 0.6676, 0.2461], ["Sn", "4e", 0.0043, 0.6268, 0.8668], ["Sn", "4e", 0.4122, 0.5414, 0.6253]], "relaxed_in": "r²SCAN", "starting_structure": "a guess, made by putting other elements into another crystal's structure, and relaxing or resizing it with learned potentials"}, "ground_state": {"method": "r²SCAN", "program": "dft", "energy_above_hull_meV_per_atom": 3}, "notes_on_the_results": {"notes": ["By their coarse meshes of k-points, the list's energies can be several meV off.", "The polarisation is averaged over about 0.1 eV, and is negative since it favours the minority spin.", "The magnetic order is undecided, since the lowest states are too close to rank with confidence. One of them has opposed spins and no net moment, and the values are for another. DFT often gives a metal weak moments that the real one lacks, so this one's may not be real.", "No state is clearly lower than this one, of those found from eight collinear starts. The list's distances and energies, per Y, are from rougher runs with fewer k-points, on the structure relaxed from parallel spins. With the full k-points, and relaxed only where that promised a gain, the best other state lies 0.1 meV per Y lower. That is so slight that parallel spins are shown by convention. The list leaves out further states, from +9.6 up.", "It isn't a half-metal: the minority spin has a gap of 0.32 eV, but the Fermi level lies 0.10 eV above it."]}}